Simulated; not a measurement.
{"series": "Pairs of N on a site of C with a defect on a site of C in diamond, at the charge +1", "what_changes": "the partner", "about": "These values are gathered from the members' own records, and the series may have further members that aren't given here. A pair of members is compared in the methods that have both. The methods disagree on it if two put it in opposite orders, each by more than any stated margin, and it's otherwise too close to tell if one is within that margin. Signs are counted likewise. A percentage is null where the mean size is within the margin. Agreement between methods doesn't show that they're right.", "quantities": [{"quantity": "the relaxation volume with the Fermi level tied to the conduction band's edge, in Å³", "methods_and_checks": ["Plane-wave PAW DFT, from supercells' stresses, with each method on its own lattice. Against measurements, and as a share of their mean size, HSE06 missed the volumes of 12 dopants in Si, Ge, GaAs and diamond by 20% on average, the pressure shifts of 16 levels in Si, Ge, GaAs and InP by 19%, and the traceless dipoles of 6 defects in Si and diamond by 26%, with every clear sign right. Most of those levels' shifts are largely the band's own. No other host was checked, and so no oxide or nitride."], "members": [{"member": "Al on a site of C", "HSE06": 10.1, "DD-r²SCAN": 10.2, "r²SCAN": 10.4}, {"member": "As on a site of C", "HSE06": 13.1, "DD-r²SCAN": 13.2, "r²SCAN": 13.5}, {"member": "Be on a site of C", "HSE06": 4.4, "DD-r²SCAN": 4.4, "r²SCAN": 4.4}, {"member": "Ge on a site of C", "HSE06": 11.2, "DD-r²SCAN": 11.2, "r²SCAN": 11.5}, {"member": "Mg on a site of C", "HSE06": 10.6, "DD-r²SCAN": 10.7, "r²SCAN": 10.9}, {"member": "N on a site of C", "HSE06": 1.7, "DD-r²SCAN": 1.8, "r²SCAN": 1.9}, {"member": "O on a site of C", "HSE06": 2.7, "DD-r²SCAN": 2.7, "r²SCAN": 2.9}, {"member": "S on a site of C", "HSE06": 10.0, "DD-r²SCAN": 10.2, "r²SCAN": 10.4}, {"member": "Si on a site of C", "HSE06": 9.1, "DD-r²SCAN": 9.2, "r²SCAN": 9.4}, {"member": "Sn on a site of C", "HSE06": 16.8, "DD-r²SCAN": 17.0, "r²SCAN": 17.4}, {"member": "a vacancy of C", "HSE06": 0.4, "r²SCAN": 0.6, "HSEsol": 0.4}], "agreement": {"margin": 0.7, "all methods": {"on_each_member's_sign": {"agree": 10, "disagree": 0, "too_close_to_tell": 1}, "on_each_pair's_order": {"agree": 51, "disagree": 0, "too_close_to_tell": 4}}, "r²SCAN against HSE06": {"on_each_member's_sign": {"agree": 10, "disagree": 0, "too_close_to_tell": 1}, "on_each_pair's_order": {"agree": 51, "disagree": 0, "too_close_to_tell": 4}, "mean_difference": 0.291, "mean_absolute_difference_as_percent_of_the_mean_size": 3.6, "mean_absolute_difference_in_changes_between_members_as_percent_of_their_mean_size": 2.8}, "DD-r²SCAN against HSE06": {"on_each_member's_sign": {"agree": 10, "disagree": 0}, "on_each_pair's_order": {"agree": 41, "disagree": 0, "too_close_to_tell": 4}, "mean_difference": 0.09, "mean_absolute_difference_as_percent_of_the_mean_size": 1.0, "mean_absolute_difference_in_changes_between_members_as_percent_of_their_mean_size": 1.5}}}]}